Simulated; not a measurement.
{"material": "amorphous Ge₂₉Si₁₀S₄₀.₃Se₂₀.₇", "family": "chalcogenide glasses", "design": {"Ge": 29, "As": 0, "Sb": 0, "Si": 10, "Ga": 0, "chalcogens": {"S": 66, "Se": 34}}, "nominal_atomic_percent": {"Ge": 29, "Si": 10, "S": 40.26, "Se": 20.74}, "method": "One small cell of this glass, which a learned potential quenched from the melt. r²SCAN-D3 in the DFT code relaxed the atoms without spin, in a cell whose volume the potential had set, and HSE06 was run on the result. A gap lies between a cell's highest filled and lowest empty levels at Γ. The gap without tail states leaves about four orbitals per hundred atoms out of each band. The formation energy is from the elements' crystals, with no correction. The quench is many orders of magnitude faster than any real melt's, and the glass has no hydrogen or pores, so a deposited film may be denser or lighter. This composition may crystallise or unmix when it is really melted. In tests r²SCAN-D3 lowered the potential's resting cells by 20 to 75 meV/atom, so the potential's structures are approximate.", "check_against_measurements": "None of these values has been checked against measurements.", "atoms_in_the_cell": {"Ge": 23, "S": 32, "Se": 16, "Si": 8}, "shows_crystalline_order": false, "formation_energy_ev_per_atom": -0.337, "r2scan_gap_ev": 1.538, "r2scan_gap_without_tail_states_ev": 2.023, "hse06_gap_ev": 2.057, "hse06_gap_without_tail_states_ev": 2.597, "relaxation": {"converged": true, "steps": 13, "energy_change_ev": -1.769, "largest_force_left_ev_per_angstrom": 0.051}, "structure_from_the_learned_potential": {"cubic_cell_side_angstrom": 12.962, "positions_angstrom": {"Ge": [[2.565, 1.778, 4.924], [11.419, 10.23, 6.086], [9.689, 0.036, 6.767], [11.646, 9.757, 9.885], [6.396, 2.324, 7.308], [8.532, 6.379, 7.984], [8.701, 8.547, 1.872], [3.487, 0.863, 1.545], [12.626, 3.903, 12.211], [1.92, 5.521, 10.364], [10.82, 2.888, 5.185], [2.205, 10.251, 4.711], [7.45, 4.469, 6.626], [1.222, 5.917, 5.603], [7.8, 5.647, 12.898], [2.548, 7.23, 2.885], [12.133, 12.669, 3.932], [3.851, 4.483, 7.535], [5.645, 8.909, 3.816], [12.442, 9.319, 1.634], [4.533, 9.993, 7.205], [5.497, 3.166, 3.442], [5.941, 12.365, 5.518]], "S": [[12.094, 1.924, 3.616], [7.306, 10.082, 2.631], [11.937, 4.922, 5.055], [5.931, 10.017, 12.504], [9.398, 8.93, 12.706], [2.861, 8.821, 6.284], [12.054, 11.653, 11.2], [11.624, 1.796, 12.268], [3.153, 2.91, 2.881], [3.234, 6.274, 8.724], [1.934, 0.24, 9.561], [0.089, 6.957, 7.389], [6.182, 4.073, 0.154], [7.492, 0.232, 7.422], [5.043, 1.809, 5.409], [2.926, 8.369, 0.843], [9.684, 7.4, 6.204], [10.368, 4.964, 8.276], [9.139, 2.829, 1.676], [4.154, 12.136, 6.977], [7.853, 6.472, 2.002], [8.16, 1.57, 11.841], [6.889, 6.913, 11.291], [10.955, 1.831, 7.137], [5.415, 12.695, 10.285], [3.199, 5.279, 12.185], [1.987, 3.722, 6.517], [7.717, 9.979, 9.83], [0.881, 5.961, 1.783], [0.827, 8.819, 3.632], [10.598, 11.336, 7.979], [0.837, 9.971, 9.016]], "Se": [[4.715, 2.772, 8.943], [2.544, 11.161, 12.176], [4.056, 10.972, 3.445], [10.662, 8.528, 3.156], [6.596, 9.465, 6.157], [9.874, 4.908, 11.858], [9.883, 11.987, 4.6], [8.583, 3.588, 4.699], [0.643, 11.896, 5.724], [12.658, 11.843, 1.825], [5.337, 5.383, 5.848], [6.125, 0.966, 2.046], [0.514, 7.222, 11.28], [0.58, 3.687, 9.905], [3.617, 1.909, 12.266], [4.216, 9.315, 9.451]], "Si": [[1.044, 11.478, 10.461], [5.78, 10.606, 10.455], [1.868, 6.719, 0.092], [9.797, 2.742, 12.604], [11.259, 6.087, 6.749], [3.426, 12.947, 11.077], [7.551, 8.904, 11.678], [7.316, 2.353, 0.676]]}}, "structure_relaxed_by_dft": {"cubic_cell_side_angstrom": 12.962, "positions_angstrom": {"Ge": [[2.764, 1.921, 4.748], [11.24, 10.188, 5.991], [9.641, 0.102, 6.81], [11.218, 9.786, 9.883], [6.46, 2.233, 7.001], [8.526, 6.091, 8.249], [8.721, 8.665, 2.075], [3.481, 1.038, 1.593], [0.301, 3.534, 11.979], [2.237, 5.615, 10.225], [10.869, 2.842, 5.268], [2.141, 10.277, 4.792], [7.667, 4.298, 6.449], [1.01, 5.766, 5.372], [7.869, 5.802, 0.073], [2.659, 7.022, 2.999], [12.225, 12.749, 3.942], [4.025, 4.459, 7.313], [5.539, 8.796, 3.912], [12.642, 9.433, 1.693], [4.383, 9.963, 7.433], [5.736, 3.087, 3.235], [5.873, 11.879, 5.372]], "S": [[12.316, 2.029, 3.768], [7.303, 10.076, 3.013], [11.593, 4.985, 5.154], [5.716, 10.176, 12.774], [9.221, 9.326, 12.948], [2.698, 8.88, 6.408], [11.7, 11.513, 11.318], [11.558, 2.046, 11.313], [3.368, 3.178, 2.757], [3.587, 6.267, 8.519], [1.593, 0.128, 9.563], [0.223, 6.84, 7.297], [6.343, 4.175, 0.346], [7.534, 0.308, 7.56], [5.193, 1.606, 5.13], [3.458, 8.053, 1.069], [9.696, 7.47, 6.706], [10.523, 4.916, 8.625], [9.36, 2.372, 1.291], [4.246, 12.118, 7.042], [7.846, 6.597, 2.161], [8.102, 1.959, 11.317], [6.874, 7.1, 11.504], [11.092, 1.744, 7.213], [5.059, 12.857, 10.677], [3.473, 5.24, 12.036], [2.129, 3.686, 6.308], [7.477, 10.224, 10.066], [1.037, 5.922, 1.694], [0.917, 8.785, 3.682], [10.107, 11.164, 7.848], [0.407, 9.887, 9.002]], "Se": [[4.774, 2.644, 8.628], [2.168, 11.079, 12.224], [4.043, 10.999, 3.572], [10.771, 8.684, 3.213], [6.394, 9.361, 6.327], [9.942, 5.152, 12.067], [9.945, 12.086, 4.58], [8.65, 3.066, 4.493], [0.601, 11.92, 5.789], [12.761, 11.977, 1.863], [5.523, 5.24, 5.606], [6.133, 0.92, 1.577], [0.963, 7.345, 11.253], [0.954, 3.767, 9.634], [2.853, 1.958, 12.34], [3.954, 9.456, 9.69]], "Si": [[0.665, 11.373, 10.47], [5.505, 10.77, 10.744], [2.222, 6.655, 0.092], [9.863, 2.842, 12.215], [11.243, 6.085, 7.065], [2.953, 12.945, 11.196], [7.374, 9.137, 11.922], [7.44, 2.337, 0.352]]}}, "run_times": ["a learned potential's quench at 0.5 K/ps in LAMMPS, 4 melts to a run, 4 runs (400 atoms): 6,481 to 8,647 s each on 4 vCPUs (AMD EPYC).", "a learned potential's quench of 6 small cells in LAMMPS (80 atoms): 284 s on 4 vCPUs (AMD EPYC).", "r²SCAN-D3 relaxation, 6 runs (79 to 82 atoms): 70 to 282 s each on 16 vCPUs (AMD EPYC).", "r²SCAN-D3 single point, 6 runs (79 to 82 atoms): 8 to 25 s each on 16 vCPUs (AMD EPYC, Intel Xeon).", "HSE06 single point, 6 runs (79 to 82 atoms): 19 to 33 s each on 16 vCPUs (AMD EPYC)."]}